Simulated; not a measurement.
{"property": "binding of a point defect to a dislocation", "host": "Zr", "host_structure": "hcp", "dislocation": "prismatic ⟨a⟩ edge dislocation", "burgers_vector": "1/3⟨11-20⟩, 3.18 Å long", "line": "[0001]", "glide_plane": "{1-100}", "defect": "Co in place of Zr", "series": ["Substitutes for Zr, and its vacancy, at the prismatic ⟨a⟩ edge dislocation in Zr, by defect", "Co in place of Zr at the dislocations of Zr, by dislocation", "Substitutional Co at the prismatic ⟨a⟩ edge dislocation in hcp elements, by host"], "definition": "The defect's energy in the perfect crystal less that at its best place found at the core, each over the same cell without it, so that a positive value means attraction. The defect is defined by the atoms added and removed, and may take any shape.", "cell": "A periodic cell of 648 atoms, 10.2 Å long along the line, has two straight dislocations of opposite sign. Each lies 25 Å from the nearest other, and the cell was strained to cancel its mean normal stresses across the line, which leaves shear stresses of up to 0.1 GPa. Like dislocations repeat every 43 Å on a glide plane, which makes a split or spread core narrower than a lone one. One dislocation takes the defect.", "method": "Plane-wave PAW DFT in our DFT code, at 0 K, with no vibrations or spin–orbit coupling. Every run has a cutoff of 330 eV (the middle of its fade, and below the program's default for many elements) and Gaussian smearing of 0.25 eV. PBEsol relaxed the structures, at its own lattice. The values in r²SCAN and RPBE are single points on those, scaled to each one's own volume. Each supercell's energy follows our DFT code's search for lower electronic states, magnetic ones included. The reference is a perfect supercell of 256 atoms with the same length along the line. Forces are under 0.02 eV/Å, with the atoms over 13 Å across the line from the defect held, on a 1×1×2 k-mesh that is shifted by a quarter step. Half-shifted meshes of 1×2×5 and 3×3×6 in the two cells, run from the same moments with no new search, change PBEsol's binding by +0.03 eV, which is added to each method's value. They also decide between places within 0.08 eV.", "search": "At the core the learned potential PET-OMat made 47 relaxations, from unlike sites and from random leaps. DFT relaxed 4 structures: the lowest of those and some sites picked for their strain or bonding. The perfect crystal was searched likewise, with 2 in DFT.", "known_errors": "This kind of calculation narrowly missed its check against measurements. r²SCAN gave 9 of 13 bindings within a factor of 1.5 (median error 18%), while H in Al, N in Fe, O in Ta and Ag in Al were 36 to 70% too weak. Differences between like cases had 13 of 16 signs right, but a median error of 53%, where 50% was allowed. That covers only the hosts Al, Fe, Ni, Cu, Ag, Ta and W. In a test with embedded-atom potentials, this cell bound a vacancy 27% more strongly in Mg and 57% more strongly in Zr than a cell over twice as wide. In 5 DFT repeats, a line at least half as long again changed the binding by 0.015 eV (3%) on average. In 11 random cases, a search twice as wide and from another seed changed none by over 0.03 eV (3%). On nine bindings in Al, Cu, Mo and W, eight of them in smaller cells, r²SCAN in VASP differed by 0.012 eV (2%) on average, and by at most 0.035 eV (9%). On 27 in Al, Nb and Ta it differed by 0.029 eV (4%) on average, and most for Fe, whose moments differed too: by 0.12 eV (14%) in Ta, and by 0.23 eV in Nb, where our DFT code found no binding. In 58 tests of r²SCAN, PBEsol and RPBE on small cells, these settings gave forces within 0.5% of those at 600 eV with the default cores.", "binding_energy_eV": {"PBEsol": 1.42, "r²SCAN": 1.42, "RPBE": 1.46}, "agreement": "All find attraction. They span 0.04 eV, or 3% of their mean size.", "by_place": {"about": "PBEsol's binding at each unlike place that it relaxed, on the relaxations' mesh, plus the finer meshes' change of the best place's binding. So the other rows can be 0.1 eV off.", "columns": ["x from the core's middle (Å)", "y", "the clean site's volume (% over the crystal's)", "nearest atoms", "binding (eV)"], "rows": [[1.0, -1.3, -4.2, "5 Zr at 2.50–2.69 Å", 1.42], [1.1, 2.9, 9.0, "3 Zr at 2.28–2.44 Å", 0.59], [19.1, 3.0, 0.0, "10 Zr at 2.67–3.26 Å", -0.07, "between the dislocations"]]}, "structures_in_PBEsol": {"about": "Of the main states. Atoms are given in Å from the guest, with z along the line, and at the core y normal to {1-100}. The crystal's nearest neighbours are 3.17 Å apart. A Löwdin charge depends on its basis, and suits only a comparison of the two places.", "clean_core": {"atoms_unlike_the_crystal's_by_common_neighbour_analysis_in_5.12_ang_of_line": {"other": 16}}, "at_the_core": {"ang_from_the_core's_middle": 1.7, "side": "the extra half-plane's (compressed)", "clean_site's_Voronoi_volume_percent_over_the_crystal's": -4.2, "nearest_atoms": "5 Zr at 2.50–2.69 Å", "ang_off_its_site": 0.19, "host_atoms_that_moved_over_0.3_bonds": 0, "Lowdin_charge_e": 0.32, "moment_added_to_the_cell_muB": 0.0, "atoms": ["Co 0.00 0.00 0.00", "Zr 2.50 -0.10 0.00", "Zr -2.51 -0.15 0.00", "Zr 0.05 2.55 0.00", "Zr 0.00 -1.54 -2.21", "Zr 0.00 -1.54 2.21", "Zr -1.48 1.12 -2.64", "Zr -1.48 1.12 2.64", "Zr 1.46 1.13 -2.69", "Zr 1.46 1.13 2.69", "Zr 1.56 -3.00 0.00", "Zr -1.53 -3.03 0.00", "Zr 2.96 -1.80 -2.56", "Zr 2.96 -1.80 2.56", "Zr -2.97 -1.81 -2.55", "Zr -2.97 -1.80 2.56", "Zr -3.28 2.89 0.00", "Zr 3.44 2.92 0.00"]}, "in_the_perfect_crystal": {"nearest_atoms": "7 Zr at 2.56–3.19 Å", "ang_off_its_site": 0.8, "host_atoms_that_moved_over_0.3_bonds": 0, "Lowdin_charge_e": 0.34, "moment_added_to_the_cell_muB": 0.0, "atoms": ["Co 0.00 0.00 0.00", "Zr 2.52 -0.34 0.31", "Zr 0.97 2.35 0.31", "Zr -0.66 1.40 -2.23", "Zr 0.89 -1.28 -2.23", "Zr -2.22 2.27 0.28", "Zr 0.85 -3.06 0.29", "Zr -0.65 1.42 2.79", "Zr 0.91 -1.27 2.80", "Zr -2.15 -1.24 -2.18", "Zr 2.51 1.45 -2.24", "Zr -2.15 -1.25 2.75", "Zr -3.77 -0.34 0.29", "Zr -2.18 -3.11 0.29", "Zr 2.56 1.48 2.89", "Zr -3.85 1.47 -2.29", "Zr -0.65 -4.07 -2.29"]}}, "run_times": ["PBEsol relaxation of the host alone in the dipole's cell, with a search for lower electronic states, in our DFT code (648 atoms): 279 s on one H100.", "a search of a defect's sites and shapes, with the learned potential PET-OMat, 2 runs (256 to 648 atoms): 83 to 131 s each on 16 vCPUs (AMD EPYC).", "PBEsol relaxation of the defect in the dipole's cell, with a search for lower electronic states, in our DFT code, 4 runs (648 atoms): 218 to 351 s each on one H100.", "PBEsol single point of the host alone in the dipole's cell, on a finer mesh, in our DFT code (648 atoms): 34 s on one H100.", "PBEsol single point of the defect in the dipole's cell, on a finer mesh, in our DFT code (648 atoms): 42 s on one H100.", "r²SCAN single point of the defect in the dipole's cell, with a search for lower electronic states, in our DFT code (648 atoms): 283 s on one H100.", "r²SCAN single point of the host alone in the dipole's cell, with a search for lower electronic states, in our DFT code (648 atoms): 447 s on one H100.", "RPBE single point of the defect in the dipole's cell, with a search for lower electronic states, in our DFT code (648 atoms): 153 s on one H100.", "RPBE single point of the host alone in the dipole's cell, with a search for lower electronic states, in our DFT code (648 atoms): 210 s on one H100.", "PBEsol relaxation of the host alone in the perfect supercell, with a search for lower electronic states, in our DFT code (256 atoms): 39 s on one H100.", "PBEsol relaxation of the defect in the perfect supercell, with a search for lower electronic states, in our DFT code, 2 runs (256 atoms): 47 to 88 s each on one H100.", "PBEsol single point of the host alone in the perfect supercell, on a finer mesh, in our DFT code (256 atoms): 26 s on one H100.", "PBEsol single point of the defect in the perfect supercell, on a finer mesh, in our DFT code (256 atoms): 30 s on one H100.", "r²SCAN single point of the defect in the perfect supercell, with a search for lower electronic states, in our DFT code (256 atoms): 42 s on one H100.", "r²SCAN single point of the host alone in the perfect supercell, with a search for lower electronic states, in our DFT code (256 atoms): 64 s on one H100.", "RPBE single point of the defect in the perfect supercell, with a search for lower electronic states, in our DFT code (256 atoms): 43 s on one H100.", "RPBE single point of the host alone in the perfect supercell, with a search for lower electronic states, in our DFT code (256 atoms): 40 s on one H100."]}